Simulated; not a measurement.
{"property": "structure and energy of a dislocation's core", "host": "SiC", "host_structure": "4H", "dislocation": "basal 90° Shockley partial", "burgers_vector": "1/3⟨1-100⟩, 1.78 Å long", "line": "⟨11-20⟩", "glide_plane": "(0001)", "form": "glide set, with the single-period reconstruction", "series": "The basal 90° Shockley partial by host and by form, and the dislocations of 4H-SiC.", "cell": "A periodic cell of 448 atoms, 6.2 Å long along the line, has two straight dislocations of opposite sign, joined by a ribbon of single Shockley stacking fault. Each lies 19 Å from the nearest other, and the cell was strained to cancel its mean stress, except along the line. The two cores are chemically unlike.", "method": "Plane-wave PAW DFT, at 0 K, with no vibrations or spin–orbit coupling. Every run has a cutoff of 330 eV (the middle of its fade, and below the program's default for many elements) and Gaussian smearing of 0.01 eV. r²SCAN relaxed the structures, at its own lattice. The values in HSE06 and a dielectric-dependent r²SCAN hybrid (15.1% exact exchange, which is 1/ε∞ in r²SCAN) are single points on those. Each supercell's energy follows the DFT code's search for lower electronic states, magnetic ones included. Forces are under 0.005 eV/Å on a 1×1×2 k-mesh that is shifted by a quarter step. The final energies and bands are on Γ-centred meshes, of 1×1×6 in r²SCAN, and 1×1×4 in HSE06 and the dielectric-dependent r²SCAN hybrid.", "search": "Classical potentials, fitted to other crystals of this sort or to this one, relaxed 693 starts from elasticity, some after heating. DFT relaxed 3 of their low or well-known forms. The learned potential PET-MAD then relaxed 320 random leaps from the lowest, and DFT relaxed 1 of its other forms. Only neutral, stoichiometric cells of this period were tried.", "definition": "Energies are for each Å of one dislocation, as the mean of the two. The excess is over the same atoms in the perfect crystal, and depends on this cell. The core's energy is that less the array's anisotropic elastic energy and the fault's, such that a lone dipole of width d along x has 2 E_core + 2 K ln(d/b) + γd. So it depends on the choice of b as the core's radius. The excess volume is the cell's over the crystal's for the same atoms, at the crystal's length along the line. Forms are compared by the core's energy, with r²SCAN's elastic and fault energies in every method.", "known_errors": "This kind of calculation missed its check against measurements. Only 4 of 11 HSE06 level depths were within a factor of 1.5 (median error 61%), and those of partials in CdTe, ZnSe and GaN, which charge each other in these cells, were 680–850% too deep. r²SCAN matched 9 of 11 imaged forms, no better than guessing, missing AlN's edge and GaN's mixed core. Two spacings in CdTe were 1% and 11% too wide. Energies and bond lengths are unchecked. For the lowest forms of 12 partials and Lomer dislocations, a cell with 1.8 times the atoms changed the core's energy by 0.005 eV/Å (2%) on average, and the array's HSE06 gap by 0.05 eV (5%). Split and metallic cores can change several times as much. In 19 random cases, twice as many leaps from another seed found a lower form twice, by up to 0.015 eV/Å (4%), and once missed the first search's, by 0.07 eV/Å (12%). In 58 tests of r²SCAN, PBEsol and RPBE on small cells, these settings gave forces within 0.5% of those at 600 eV with the default cores.", "excess_energy_eV_per_ang": {"r²SCAN": 1.469, "HSE06": 1.452, "dielectric-dependent r²SCAN hybrid": 1.505}, "agreement": "They span 0.053 eV/Å, or 4% of their mean size.", "in_r²SCAN": {"core_energy_eV_per_ang": 0.656, "elastic_energy_eV_per_ang": 0.804, "prefactor_K_eV_per_ang": 0.374, "fault_energy_mJ_per_m2": 15, "excess_volume_ang3_per_ang": 0.4, "crystal": {"lattice_ang": {"a": 3.078, "c": 10.077}, "stiffness_GPa": {"C11": 525, "C12": 109, "C13": 51, "C33": 573, "C44": 172}}}, "forms": {"energy_over_r²SCAN's_lowest_form_eV_per_ang": {"glide set, with the double-period reconstruction": {"r²SCAN": 0.0, "HSE06": 0.0, "dielectric-dependent r²SCAN hybrid": 0.0}, "glide set, with the single-period reconstruction": {"r²SCAN": 0.076, "HSE06": 0.077, "dielectric-dependent r²SCAN hybrid": 0.077}}, "agreement": "No method puts another form more than 0.005 eV/Å below r²SCAN's lowest.", "starts_that_gave_no_form_of_their_own": {"glide set, unreconstructed": "It became like the form: glide set, with the single-period reconstruction."}}, "Kohn_Sham_levels": {"about": "In eV above the perfect crystal's valence edge, as the potential at the atoms farthest from the cores places it, and at the mesh's k-points. Each lowest_empty_level includes any fall that r²SCAN finds on a mesh with 3×3 points across the line, which catches valleys away from Γ. They include the shifts from the array's strain and its fault. Where has_gap is false, bands overlap or are partly filled. bands has up to four filled and four empty ones that reach into the gap (in a magnetic cell each is one spin's), each as its lowest and highest level, its filling, and at its end nearest mid-gap its shares within 2.3 bonds of the Si core and the C core (where an even spread gives 0.08).", "r²SCAN": {"crystal's_gap": 2.61, "highest_filled_level": 0.5, "lowest_empty_level": 2.07, "has_gap": true}, "HSE06": {"crystal's_gap": 3.14, "highest_filled_level": 0.5, "lowest_empty_level": 2.61, "has_gap": true, "bands": [[0.03, 0.21, 1.0, 0.82, 0.0], [0.21, 0.5, 1.0, 0.73, 0.0], [2.61, 3.95, 0.0, 0.77, 0.0], [2.92, 3.95, 0.0, 0.07, 0.05], [3.04, 4.14, 0.0, 0.02, 0.28]]}, "dielectric-dependent r²SCAN hybrid": {"crystal's_gap": 3.51, "highest_filled_level": 0.52, "lowest_empty_level": 2.94, "has_gap": true}}, "structure_in_r²SCAN": {"about": "z is along the line, and y normal to (0001). The atoms nearest to a core are given as element, x, y and z in Å from its middle, and Löwdin charge in e (less the cell's mean). Atoms count as bonded within 1.2 times the crystal's bond, and like ones that share no unlike neighbour within 1.22 times their covalent radii's sum and 1.4 bonds (1.5 if both lack a neighbour). A core is named after the element of most of its oddly bonded atoms.", "cell_ang": [[19.53, -20.19, -1.48], [17.75, 20.19, 1.55], [0.0, 0.0, 6.16]], "Si core": {"period_ang": 3.08, "in_6.16_ang_of_line": {"rings_of_3_4_5_or_7_atoms": {"5": 2, "7": 6}, "atoms_without_their_four_usual_neighbours": {"Si bonded to 3 C and 1 Si": 4}}, "shortest_and_longest_bonds_ang": {"Si–C": [1.84, 2.02], "Si–Si": [2.39, 2.39]}, "least_and_greatest_bond_angle_deg": [95, 134], "least_and_greatest_Voronoi_volume_percent_over_the_crystal's": [-5.6, 13.2], "electron's_potential_energy_around_it_over_the_far_atoms'_eV": 0.01, "atoms": ["Si 1.04 0.75 5.82 0.77", "Si 1.04 0.75 2.74 0.77", "Si -1.17 0.75 4.89 0.74", "Si -1.17 0.75 1.82 0.74", "C 1.83 0.01 4.31 -1.03", "C 1.83 0.01 1.24 -1.03", "C -1.95 -0.02 3.31 -1.02", "C -1.95 -0.02 0.23 -1.02", "Si 1.42 -1.85 4.51 1.02", "Si 1.42 -1.85 1.43 1.02", "C 0.38 -2.40 6.09 -1.00", "C 0.38 -2.40 3.01 -1.00", "Si -1.57 -1.87 3.14 1.03", "Si -1.57 -1.87 0.07 1.03", "C 1.22 2.60 2.98 -1.07", "C 1.22 2.60 6.05 -1.07", "C -1.36 2.59 1.57 -1.07", "C -1.36 2.59 4.65 -1.07", "Si 0.37 3.22 4.54 1.08", "Si 0.37 3.22 1.46 1.08", "C -2.44 -2.54 1.60 -1.04", "C -2.44 -2.54 4.68 -1.04"]}, "C core": {"period_ang": 3.08, "in_6.16_ang_of_line": {"rings_of_3_4_5_or_7_atoms": {"5": 2, "7": 6}, "atoms_without_their_four_usual_neighbours": {"C bonded to 1 C and 3 Si": 4}}, "shortest_and_longest_bonds_ang": {"Si–C": [1.82, 1.99], "C–C": [1.72, 1.72]}, "least_and_greatest_bond_angle_deg": [96, 134], "least_and_greatest_Voronoi_volume_percent_over_the_crystal's": [-7.6, 6.3], "electron's_potential_energy_around_it_over_the_far_atoms'_eV": -0.03, "atoms": ["C 0.76 -0.14 3.53 -0.77", "C 0.76 -0.14 0.45 -0.77", "C -0.83 -0.13 4.18 -0.77", "C -0.83 -0.13 1.10 -0.77", "Si 1.57 0.62 1.89 1.03", "Si 1.57 0.62 4.97 1.03", "Si -1.64 0.64 5.82 1.03", "Si -1.64 0.64 2.75 1.03", "Si 1.18 -1.97 0.16 1.09", "Si 1.18 -1.97 3.23 1.09", "Si -1.25 -1.96 4.52 1.08", "Si -1.25 -1.96 1.44 1.08", "C 0.42 -2.65 4.74 -1.10", "C 0.42 -2.65 1.67 -1.10", "C 1.37 2.52 4.73 -1.02", "C 1.37 2.52 1.65 -1.02", "C -1.45 2.54 6.05 -1.01", "C -1.45 2.54 2.97 -1.01", "Si 0.41 3.13 3.14 1.02", "Si 0.41 3.13 0.06 1.02", "C -2.13 -2.55 2.99 -1.08", "C -2.13 -2.55 6.07 -1.08", "C 3.44 0.06 1.77 -1.04", "C 3.44 0.06 4.84 -1.04", "C -3.52 0.07 5.95 -1.04", "C -3.52 0.07 2.87 -1.04"]}}, "run_times": ["r²SCAN relaxations of a clean dipole's atoms and cell, in the DFT code, 3 runs (448 atoms): 420 to 439 s each on 16 vCPUs (AMD EPYC).", "r²SCAN band edges of a clean dipole, in the DFT code, 2 runs (448 atoms): 43 to 82 s each on 16 vCPUs (AMD EPYC).", "r²SCAN band edges of a clean dipole, in the DFT code (448 atoms): 23 s on one H200.", "r²SCAN single point of a clean dipole, with a search for lower electronic states, in the DFT code (448 atoms): 309 s on 16 vCPUs (AMD EPYC).", "HSE06 single point of a clean dipole, with a search for lower electronic states, in the DFT code (448 atoms): 35 s on one H200.", "dielectric-dependent r²SCAN hybrid single point of a clean dipole, with a search for lower electronic states, in the DFT code (448 atoms): 50 s on one H200.", "r²SCAN relaxations of the stacking fault alone, in the DFT code (16 atoms): 34 s on 8 vCPUs (AMD EPYC).", "a search for other forms of the cores, with the learned potential PET-MAD, 2 runs (448 atoms): 544 to 633 s each on 16 vCPUs (AMD EPYC, Intel Xeon).", "r²SCAN single point of the perfect supercell, with a search for lower electronic states, in the DFT code (448 atoms): 255 s on 16 vCPUs (AMD EPYC).", "HSE06 single point of the perfect supercell, with a search for lower electronic states, in the DFT code (448 atoms): 27 s on one H200.", "dielectric-dependent r²SCAN hybrid single point of the perfect supercell, with a search for lower electronic states, in the DFT code (448 atoms): 43 s on one H200."]}